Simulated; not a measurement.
{"material": "Pm-3m MgPd(110) on Fm-3m PbSe(110)", "family": "metals on semiconductors and insulators", "design": {"substrate": "PbSe", "film": "MgPd", "fit": 1}, "method": "One abrupt interface between two stoichiometric slabs in vacuum, at 0 K, with the film strained to the substrate. Indices are on the axes of each space group's standard setting. Each crystal was relaxed beforehand in r²SCAN+rVV10 in VASP. The learned potential PET-MAD ranked its faces and endings, and with D3 chose the arrangement, and but for magnetic metals and some other magnets set the film's thinning and inner displacements and each slab's far face, which DFT holds as they are. r²SCAN+rVV10 in our DFT code (PAW, 480 eV, dipole correction) relaxed up to 6 Å on each side of the interface, and the same atoms of each slab alone, for up to three pairs of endings. The values are those of the pair with the highest work of separation less the cost of its two cuts, which is the potential's less what the bare slabs gain in DFT. Band edges are those of the unstrained bulk crystals in HSE06, plus any spin–orbit shift, lined up by the atoms' potentials in each slab's middle, and followed to the interface along any field there. The spin–orbit shifts of PbSe are HSE06's own, on that build. They're how far the whole zone's edges move, against the mean potential, when the coupling is turned on.", "check_against_measurements": {"summary": "The barriers were compared with published measurements on 249 pairs, whatever face was measured and with a pair's two barriers related by its measured gap, and were 0.45 eV off for electrons and 0.53 for holes (root mean square), with the largest misses on wide gaps. Their differences between two substrates under one metal beat predicting none, though for electrons only narrowly without the gaps of over 5 eV, but those between two metals on one substrate didn't: they were 0.44 eV off against 0.38, though 70% of those measured at 0.2 eV or more had the right sign. The works were compared with those of 62 pairs, mostly from liquid drops on ceramics or glass and then raised by 28% (the median by which the solid metals' calculated surface energies exceed their liquids' measured surface tensions), and were 0.76 J/m² too high on average, most of all on nitrides, SiC and diamond, and their differences were worse than predicting none (1.04 against 0.54 J/m²). The dipole is unchecked. Where two metals' barriers were calculated to differ by 0.65 eV or more, the measured difference was typically a third of that, so a ranking of metals is the calculation's, and may not hold in real contacts. The 25 electron barriers that were calculated at 0.6 eV or less, with 1.5 eV or more for holes, were 0.5 eV too low on average. About a fifth of the library was added after this comparison: most of its magnets, ordered alloys and semimetals, every crystal of over 24 atoms, and those with Pr, Nd or a noble gas. Eleven electron barriers with those metals, seven of them Cr's, were then 0.77 eV off, or 0.43 without Cr on BN, which was 2.2 eV too low. Three more were stopped unfinished.", "properties": {"electron barrier": {"bar": "missed, with an error in a change of substrate of 0.63 eV, against a bar of 0.40 and 1.31 for predicting no change", "least_change_taken_as_resolved": "0.65 eV"}, "hole barrier": {"bar": "missed, with an error in a change of substrate of 0.80 eV, against a bar of 0.40 and 1.71 for predicting no change", "least_change_taken_as_resolved": "0.8 eV"}}, "failed": {"a barrier's change between two metals on one substrate": "an error of 0.44 eV, against a bar of 0.40 and 0.38 for predicting no change", "work of separation": "an error in a change of 1.04 J/m², against a bar of 0.45 and 0.54 for predicting no change"}}, "known_limit": "Against measurements of liquid metals on crystals with a gap, this method's works of separation did worse than predicting no change. They are those of ideal, clean faces, and can be many times the measured ones, above all on diamond, SiC and nitrides. Our DFT code often warns that a k-mesh, which is shifted off Γ, lacks the crystal's symmetry. For 107 bulk crystals with that warning, the HSE06 gaps were within 0.1 eV of VASP's. Its effect on the slabs is untested.", "warnings": ["Nothing tests how far the two crystals would react in time, or whether this interface could be grown. Other faces, endings or oxygen contents can give very different values."], "caution": "Some of these results are doubtful; see the notes after them.", "substrate": {"formula": "PbSe", "space_group": "Fm-3m", "lattice_lengths_A": [6.145, 6.145, 6.145], "face": "(110)", "cells_in_the_ending": 1, "outer_planes_before_relaxing": "PbSe, PbSe at 2.2 Å", "on_the_relaxed_bare_face": "each element's outermost atom lies at a depth of 0.0 Å for Se and 0.1 Å for Pb", "hse06_gap_eV": 0.15, "r2scan_rvv10_gap_without_spin_orbit_coupling_eV": 0.57, "spin_orbit_coupling_included": true, "bare_ionisation_energy_eV": 4.69, "bare_electron_affinity_eV": 4.54}, "film": {"formula": "MgPd", "space_group": "Pm-3m", "lattice_lengths_A": [3.142, 3.142, 3.142], "face": "(110)", "cells_in_the_ending": 1, "outer_planes_before_relaxing": "MgPd, MgPd at 2.2 Å", "on_the_relaxed_bare_face": "each element's outermost atom lies at a depth of 0.0 Å for Mg and 0.4 Å for Pd", "note": "The lattice lengths are the unstrained crystal's, and the bare levels the strained film's.", "bare_work_function_eV": 4.21}, "fit": "2 cells of MgPd(110) on 1 of PbSe(110), with [1-10] along [1-10], in 26.7 Å² and 46 atoms; the film is strained by −2.2% and −2.2% in the plane and +1.9% along its normal", "values": {"electron_barrier_eV": null, "hole_barrier_eV": null, "work_of_separation_J_per_m2": 1.21, "shortest_distance_across_A": 2.62, "interface_dipole_eV": null}, "standard_errors": {"electron_barrier_eV": null, "hole_barrier_eV": null, "interface_dipole_eV": null}, "definitions": {"electron_barrier_eV": "The substrate's conduction edge less the Fermi level.", "hole_barrier_eV": "The Fermi level less the substrate's valence edge.", "work_of_separation_J_per_m2": "The energy to part the interface into two relaxed slabs, with the film still strained.", "shortest_distance_across_A": "The shortest distance between an atom of the substrate and one of the film.", "interface_dipole_eV": "How far joining raises the film's levels against the substrate's, from where a common vacuum level puts them.", "standard_errors": "Rough allowances for tied endings, a field in a slab, charge in r²SCAN's bands or a semimetal's gap on the k-mesh. They aren't statistical, and leave out the method's own error."}, "search": ["the learned potential PET-MAD, with D3's dispersion, relaxed 32 placings, and has a work of separation of 1.31 J/m² for this one", "PbSe ends, before relaxing and in one cell of its face, in PbSe, PbSe at 2.2 Å", "MgPd ends, before relaxing and in one cell of its face, in MgPd, MgPd at 2.2 Å"], "other_endings": [], "bonding": "shortest distance across 2.62 Å (Pd–Se, the film's atom first); contacts within 1.17 times their covalent radii and 0.7 Å of both atoms' shortest: Pd–Se 3.7 per nm² at 2.62 Å, Pd–Pb 3.7 per nm² at 2.74 Å, Mg–Se 7.5 per nm² at 2.91–2.93 Å, Mg–Pb 7.5 per nm² at 3.30–3.31 Å", "structure": {"cell_A": [[4.345, 0.0, 0.0], [0.0, 6.145, 0.0], [0.0, 0.0, 50.4]], "symbols": "Pb Se Pb Se Pb Se Pb Se Pb Se Pb Se Pb Se Pb Se Pb Se Pb Se Pb Se Mg Pd Mg Pd Mg Pd Mg Pd Mg Pd Mg Pd Mg Pd Mg Pd Mg Pd Mg Pd Mg Pd Mg Pd", "substrate_atoms": 22, "positions_from_the_learned_potential_A": [[0.0, 0.2, 7.51], [4.34, 2.99, 7.47], [2.17, 3.08, 9.42], [2.17, 6.14, 9.44], [0.0, 0.03, 11.82], [0.0, 3.04, 11.82], [2.17, 3.07, 13.91], [2.17, 0.0, 13.91], [0.0, 0.0, 16.08], [0.0, 3.07, 16.08], [2.17, 3.07, 18.25], [2.17, 0.0, 18.25], [0.0, 0.0, 20.42], [0.0, 3.07, 20.42], [2.17, 3.07, 22.6], [2.17, 0.0, 22.6], [4.29, 0.01, 24.76], [0.04, 3.09, 24.84], [2.19, 3.1, 27.0], [2.09, 0.02, 26.87], [4.06, 0.04, 29.05], [0.18, 3.11, 29.26], [3.65, 1.6, 42.93], [1.47, 3.14, 42.66], [1.48, 1.6, 40.53], [3.65, 3.14, 40.57], [3.66, 1.6, 38.32], [1.48, 3.14, 38.32], [1.48, 1.6, 36.05], [3.66, 3.13, 36.1], [3.64, 1.61, 33.88], [1.49, 3.13, 33.77], [1.44, 1.6, 31.43], [3.59, 3.13, 31.7], [3.65, 4.68, 42.93], [1.47, 0.07, 42.66], [1.48, 4.67, 40.53], [3.65, 0.06, 40.57], [3.66, 4.67, 38.32], [1.48, 0.06, 38.32], [1.48, 4.67, 36.05], [3.65, 0.06, 36.09], [3.64, 4.65, 33.88], [1.46, 0.06, 33.8], [1.44, 4.66, 31.44], [3.59, 0.06, 31.75]], "relaxed_positions_A": [[0.0, 0.2, 7.51], [4.34, 2.99, 7.47], [2.17, 3.08, 9.42], [2.17, 6.14, 9.44], [0.0, 0.03, 11.82], [0.0, 3.04, 11.82], [2.17, 3.07, 13.91], [2.17, 0.0, 13.91], [0.0, 0.0, 16.08], [0.0, 3.07, 16.08], [2.17, 3.07, 18.25], [2.17, 0.0, 18.25], [0.0, 0.0, 20.42], [0.0, 3.07, 20.42], [2.17, 3.07, 22.6], [2.17, 0.0, 22.6], [4.29, 0.01, 24.77], [0.04, 3.08, 24.83], [2.19, 3.1, 26.98], [2.12, 0.02, 26.87], [4.08, 0.04, 29.05], [0.18, 3.11, 29.27], [3.64, 1.6, 42.98], [1.46, 3.14, 42.71], [1.47, 1.6, 40.58], [3.64, 3.13, 40.62], [3.64, 1.6, 38.37], [1.47, 3.13, 38.37], [1.47, 1.6, 36.08], [3.65, 3.13, 36.13], [3.64, 1.62, 33.89], [1.48, 3.13, 33.77], [1.43, 1.61, 31.42], [3.57, 3.13, 31.71], [3.64, 4.67, 42.98], [1.46, 0.06, 42.71], [1.47, 4.67, 40.58], [3.64, 0.06, 40.62], [3.64, 4.67, 38.37], [1.47, 0.06, 38.37], [1.47, 4.67, 36.08], [3.63, 0.06, 36.12], [3.64, 4.64, 33.89], [1.44, 0.06, 33.79], [1.43, 4.65, 31.42], [3.58, 0.06, 31.75]], "largest_force_eV_per_A": 0.016}, "notes_on_the_results": {"warnings": ["Spin–orbit coupling may close or invert PbSe's gap, so its edges may be out by a few tenths of an eV.", "The Fermi level has reached r²SCAN's own conduction band, whose carriers hold it back, so the barriers are less sure. The edges are read just behind the relaxed atoms.", "The comparison with measurements had no search of the whole zone, and took every spin–orbit shift from r²SCAN, so it doesn't test how the edges of PbSe are found here."], "why_null": "Values of electron_barrier_eV, hole_barrier_eV and interface_dipole_eV that aren't known to be sound are left out."}, "run_times": ["structure search with the learned potential PET-MAD and D3 (46 atoms): 108 s on 16 vCPUs (AMD EPYC).", "r²SCAN+rVV10 potentials and edges of a bulk crystal in our DFT code (2 atoms): 4 s on 16 vCPUs (AMD EPYC).", "HSE06 band edges of a bulk crystal in our DFT code (2 atoms): 6 s on 16 vCPUs (AMD EPYC).", "r²SCAN+rVV10 relaxation of a slab in our DFT code, 3 runs (22 to 46 atoms): 31 to 65 s each on 16 vCPUs (AMD EPYC).", "r²SCAN+rVV10 single point of a slab in our DFT code, 3 runs (22 to 46 atoms): 36 to 103 s each on 16 vCPUs (AMD EPYC, Intel Xeon).", "HSE06 band edges of PbSe, at listed points and over the zone, in our DFT code (2 atoms): 9 s on 16 vCPUs (Intel Xeon).", "HSE06 band edges of PbSe over the zone, without and with spin–orbit coupling, each started from r²SCAN, in our DFT code (2 atoms): 41 s on 16 vCPUs (Intel Xeon)."]}